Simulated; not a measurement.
{"property": "nucleation of a metal on a surface: a small cluster, flat against heaped", "metal": "Sn", "atoms": 2, "substrate": "Pt(111)", "series": ["Sn clusters on Pt(111), by the number of atoms", "Clusters of 2 atoms on Pt(111), by the metal", "Clusters of 2 Sn atoms, by the substrate"], "slab": "The slab was cut from the bulk crystal, and its lowest 32 atoms are held. Its cell has 64 atoms.", "method": "Plane-wave PAW DFT, with a dipole correction, a 3×3 k-mesh and 0.15 eV of Gaussian smearing, from which the energies are extrapolated to none. r²SCAN+rVV10 (cutoff 570 eV) chose the structures. RPBE (420 eV) and PBEsol (420 eV) relaxed those again wherever they give a value, with no wider search. Each of these has its own lattice constant. In the DFT code each final energy had a search for lower electronic states with collinear spins, which doesn't try every magnetic order. There is no spin–orbit, zero-point or thermal term, and no vibrations were calculated. The free atom is in each method's lowest state, which needn't be the real atom's.", "search": "The learned potentials PET-MAD-S v1.6.0 and PET-OMat-S v1.0.0 (with D3) relaxed 200 random, grown and altered starts, and any that split or came within 4.3 Å of its periodic image was dropped. r²SCAN+rVV10 at 450 eV on a 2×2 k-mesh shifted off Γ began to relax 4 of their low structures, and went on with 3, of which 2 had the full settings. A potential also chose some of the relaxations' steps, but every structure here ends on DFT's own forces (at most 0.06 eV/Å, or 0.08 in the other relaxed methods).", "definitions": "A cluster is heaped if an atom sits on top of others, or stands over 1.2 Å above one and clearly further from the slab, so an upright one counts. Any other is called flat, and can be tilted, puckered or even three-dimensional. Either may be a saddle. One under which a bond of the slab has parted counts apart, as reacted. Reactions, alloying and defects weren't searched for. But for their difference, the energies are of the lower of flat and heaped, and a positive binding is a gain.", "known_errors": "This method missed our own marks against measurements. In r²SCAN+rVV10, dimers' binding on metals had a median error of 47% (0.09 eV; always guessing the measured median gives 34%), too strong in 6 of 14, with the right sign in 10 of 11 changes over 0.1 eV. Lone atoms' binding, nearly all on metals, had a median error of 26% (0.53 eV; always guessing the measured median gives 15%), too strong in 21 of 26, with the right sign in 48 of 62 changes over 0.1 eV. Whether the flat cluster of six is the lower gave the observed wetting in 50 of 59 pairs, and wrongly said 'wets' in 9 and 'does not wet' in 0, while guessing that metals alone are wetted gets 50. No nitride, silica or passivated face was among these. A search of twice the effort from another seed, on 25 random pairs of this sort, ended over 0.1 eV lower for 8 of 129 structures and as much higher for 1 (by at most 1.2 eV, or 11% of that one's binding against free atoms). It found 6 forms that the first hadn't, and missed 3. With a denser mesh (and a metal one layer thicker) or a wider sheet, the binding per atom of 12 clusters of four against free atoms moved by at most 0.09 eV (2%). Heaped less flat moved by at most 0.11 eV (10% of its mean size), but for one case whose new search missed the lowest heap, by 2.0 eV.", "doubts": ["Some of these results are doubtful; see the notes after them."], "energies_eV": {"binding per atom, against lone adatoms": {"r²SCAN+rVV10": -0.11, "RPBE": -0.12, "PBEsol": -0.11}, "binding of the last atom, against a lone adatom": {"r²SCAN+rVV10": -0.23, "RPBE": -0.23, "PBEsol": -0.22}, "binding per atom, against free atoms": {"r²SCAN+rVV10": 5.33, "RPBE": 4.4, "PBEsol": 5.3}}, "agreement_on_the_sign": {"binding per atom, against lone adatoms": "all 3 methods agree"}, "forms_not_found": {"heaped": "Of the heaped structures that r²SCAN+rVV10 followed, 1 became flat."}, "structures_in_r²SCAN+rVV10": {"surface_cell_ang": [[11.1, 0.0], [5.55, 9.62]], "flat": {"shape": "a line", "raised_atoms": 0, "distances_between_neighbours_ang": [3.68], "each_atom's_nearest_in_the_slab_ang": ["Pt 2.61, Pt 2.61, Pt 2.72", "Pt 2.61, Pt 2.61, Pt 2.72"], "heights_over_the_clean_slab's_highest_atom_but_H_ang": [2.17, 2.16], "largest_move_of_a_slab_atom_but_H_ang": 0.17, "bader_charge_e": 1.56, "atoms'_Hirshfeld_moments_muB": [0.0, 0.0], "moment_of_the_cell_muB": 0.0, "work_function_eV": 4.98, "binding_within_the_cluster_lifted_off_and_frozen_eV": 1.13, "binding_of_that_frozen_cluster_to_the_slab_eV": 9.52, "distance_to_its_periodic_image_ang": 8.1, "atoms_from_its_middle_ang": ["Sn 1.60 0.92 0.01", "Sn -1.60 -0.92 -0.01"], "nearest_slab_atoms_ang": ["Pt -2.82 0.04 -2.10", "Pt -1.37 -2.46 -2.10", "Pt 2.83 -0.03 -2.09", "Pt 1.39 2.47 -2.09", "Pt 0.01 0.01 -2.00"]}}, "lone_adatom": {"binding_against_the_free_atom_eV": {"r²SCAN+rVV10": 5.44, "RPBE": 4.51, "PBEsol": 5.41}, "in_r²SCAN+rVV10": {"each_atom's_nearest_in_the_slab_ang": ["Pt 2.64, Pt 2.64, Pt 2.64"], "heights_over_the_clean_slab's_highest_atom_but_H_ang": [2.13], "largest_move_of_a_slab_atom_but_H_ang": 0.1, "bader_charge_e": 0.83, "atoms'_Hirshfeld_moments_muB": [0.0], "moment_of_the_cell_muB": 0.0, "work_function_eV": 5.31}}, "free_atom's_unpaired_electrons": {"r²SCAN+rVV10": 2.0, "RPBE": 2.0, "PBEsol": 2.0}, "clean_slab_in_r²SCAN+rVV10": {"work_function_eV": 5.83}, "notes_on_the_results": {"doubts": ["The program questioned the state or energy of the lone adatom in r²SCAN+rVV10 (unconfirmed_nonmagnetic_state), the flat cluster in r²SCAN+rVV10 (unconfirmed_nonmagnetic_state), the clean slab in r²SCAN+rVV10 (unconfirmed_nonmagnetic_state) and the free atom in PBEsol (fractionally_occupied_shell)."]}, "run_times": ["search for a cluster's structures on the learned potential PET-MAD-S v1.6.0, 2 runs (65 to 66 atoms): 148 to 304 s each on 8 vCPUs (AMD EPYC, Intel Xeon).", "search for a cluster's structures on the learned potential PET-OMat-S v1.0.0, 2 runs (65 to 66 atoms): 67 to 199 s each on 8 vCPUs (AMD EPYC, Intel Xeon).", "r²SCAN+rVV10 points of a first look at a cluster (first steps chosen on PET-MAD-S v1.6.0, corrected to them), in the DFT code, 4 runs (65 to 66 atoms): 17 to 20 s each on one H100.", "r²SCAN+rVV10 points of a first look at a cluster (first steps chosen on PET-OMat-S v1.0.0, corrected to them), in the DFT code, 4 runs (65 to 66 atoms): 16 to 18 s each on one H100.", "r²SCAN+rVV10 points that relax a cluster (first steps chosen on PET-OMat-S v1.0.0, corrected to them), in the DFT code (66 atoms): 39 s on one H100.", "r²SCAN+rVV10 points that relax a cluster, with the search for lower states (first steps chosen on PET-OMat-S v1.0.0, corrected to them), in the DFT code (66 atoms): 76 s on one H100.", "r²SCAN+rVV10 points that relax a cluster, with the search for lower states (first steps chosen on PET-MAD-S v1.6.0, corrected to them), in the DFT code, 3 runs (65 to 66 atoms): 78 to 80 s each on one H100.", "RPBE points that relax a cluster, with the search for lower states (first steps chosen on PET-OMat-S v1.0.0, corrected to them), in the DFT code (66 atoms): 24 s on one H100.", "PBEsol points that relax a cluster, with the search for lower states (first steps chosen on PET-OMat-S v1.0.0, corrected to them), in the DFT code (66 atoms): 26 s on one H100.", "r²SCAN+rVV10 single points of a cluster lifted off its slab, with the search for lower states, in the DFT code (2 atoms): 17 s on one H100.", "r²SCAN+rVV10 relaxation of a bulk metal in the DFT code (1 atoms): 10 s on 8 vCPUs (AMD EPYC).", "r²SCAN+rVV10 relaxation of a clean slab (64 atoms): 1,305 s on 16 vCPUs (AMD EPYC).", "test of whether clusters break a slab's bonds, on the learned potential PET-MAD-S v1.6.0 (68 atoms): 74 s on 4 vCPUs (Intel Xeon).", "test of whether clusters break a slab's bonds, on the learned potential PET-OMat-S v1.0.0 (68 atoms): 81 s on 4 vCPUs (AMD EPYC).", "RPBE relaxation of a bulk metal in the DFT code (1 atoms): 8 s on 8 vCPUs (AMD EPYC).", "RPBE relaxation of a clean slab, 2 runs (64 atoms): 14 to 230 s each on 16 vCPUs (AMD EPYC).", "RPBE points that relax a cluster, with the search for lower states (first steps chosen on PET-MAD-S v1.6.0, corrected to them), in the DFT code (65 atoms): 28 s on one H100.", "PBEsol relaxation of a bulk metal in the DFT code (1 atoms): 7 s on 8 vCPUs (AMD EPYC).", "PBEsol relaxation of a clean slab, 2 runs (64 atoms): 18 to 236 s each on 16 vCPUs (AMD EPYC).", "PBEsol points that relax a cluster, with the search for lower states (first steps chosen on PET-MAD-S v1.6.0, corrected to them), in the DFT code (65 atoms): 26 s on one H100.", "r²SCAN+rVV10 single point of a clean slab, with the search for lower states, in the DFT code (64 atoms): 1,321 s on 16 vCPUs (AMD EPYC).", "r²SCAN+rVV10 states of a free atom in the DFT code (1 atoms): 113 s on 8 vCPUs (AMD EPYC).", "RPBE single point of a clean slab, with the search for lower states, in the DFT code (64 atoms): 271 s on 16 vCPUs (AMD EPYC).", "RPBE states of a free atom in the DFT code (1 atoms): 39 s on 8 vCPUs (AMD EPYC).", "PBEsol single point of a clean slab, with the search for lower states, in the DFT code (64 atoms): 246 s on 16 vCPUs (AMD EPYC).", "PBEsol states of a free atom in the DFT code (1 atoms): 70 s on 8 vCPUs (AMD EPYC)."]}